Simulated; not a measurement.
{"material": "P4₂/mnm RuO₂(100) on P4₁2₁2 MgAs₄(100)", "family": "metals on semiconductors and insulators", "design": {"substrate": "MgAs4", "film": "RuO2", "fit": 1}, "method": "One abrupt interface between two stoichiometric slabs in vacuum, at 0 K, with the film strained to the substrate. Indices are on the axes of each space group's standard setting. Each crystal was relaxed beforehand in r²SCAN+rVV10 in VASP. The learned potential PET-MAD ranked its faces and endings, and with D3 chose the arrangement, and but for magnetic metals and some other magnets set the film's thinning and inner displacements and each slab's far face, which DFT holds as they are. r²SCAN+rVV10 in our DFT code (PAW, 480 eV, dipole correction) relaxed up to 6 Å on each side of the interface, and the same atoms of each slab alone, for up to three pairs of endings. The values are those of the pair with the highest work of separation less the cost of its two cuts, which is the potential's less what the bare slabs gain in DFT. Band edges are those of the unstrained bulk crystals in HSE06, plus any spin–orbit shift from r²SCAN in VASP, lined up by the atoms' potentials in each slab's middle, and followed to the interface along any field there.", "check_against_measurements": {"summary": "The barriers were compared with published measurements on 249 pairs, whatever face was measured and with a pair's two barriers related by its measured gap, and were 0.45 eV off for electrons and 0.53 for holes (root mean square), with the largest misses on wide gaps. Their differences between two substrates under one metal beat predicting none, though for electrons only narrowly without the gaps of over 5 eV, but those between two metals on one substrate didn't: they were 0.44 eV off against 0.38, though 70% of those measured at 0.2 eV or more had the right sign. The works were compared with those of 62 pairs, mostly from liquid drops on ceramics or glass and then raised by 28% (the median by which the solid metals' calculated surface energies exceed their liquids' measured surface tensions), and were 0.76 J/m² too high on average, most of all on nitrides, SiC and diamond, and their differences were worse than predicting none (1.04 against 0.54 J/m²). The dipole is unchecked. Where two metals' barriers were calculated to differ by 0.65 eV or more, the measured difference was typically a third of that, so a ranking of metals is the calculation's, and may not hold in real contacts. The 25 electron barriers that were calculated at 0.6 eV or less, with 1.5 eV or more for holes, were 0.5 eV too low on average. About a fifth of the library was added after this comparison: most of its magnets, ordered alloys and semimetals, every crystal of over 24 atoms, and those with Pr, Nd or a noble gas. Eleven electron barriers with those metals, seven of them Cr's, were then 0.77 eV off, or 0.43 without Cr on BN, which was 2.2 eV too low. Three more were stopped unfinished.", "properties": {"electron barrier": {"bar": "missed, with an error in a change of substrate of 0.63 eV, against a bar of 0.40 and 1.31 for predicting no change", "least_change_taken_as_resolved": "0.65 eV"}, "hole barrier": {"bar": "missed, with an error in a change of substrate of 0.80 eV, against a bar of 0.40 and 1.71 for predicting no change", "least_change_taken_as_resolved": "0.8 eV"}}, "failed": {"a barrier's change between two metals on one substrate": "an error of 0.44 eV, against a bar of 0.40 and 0.38 for predicting no change", "work of separation": "an error in a change of 1.04 J/m², against a bar of 0.45 and 0.54 for predicting no change"}}, "known_limit": "Against measurements of liquid metals on crystals with a gap, this method's works of separation did worse than predicting no change. They are those of ideal, clean faces, and can be many times the measured ones, above all on diamond, SiC and nitrides.", "warnings": ["Nothing tests how far the two crystals would react in time, or whether this interface could be grown. Other faces, endings or oxygen contents can give very different values."], "caution": "Some of these results are doubtful; see the notes after them.", "substrate": {"formula": "MgAs4", "space_group": "P4_12_12", "lattice_lengths_A": [5.401, 5.401, 15.846], "face": "(100)", "cells_in_the_ending": 1, "outer_planes_before_relaxing": "Mg, As at 0.9 Å, As₂ at 1.5 Å, As at 2.0 Å (the cut goes through a plane of As₃, and leaves it partly filled, with As)", "on_the_relaxed_bare_face": "each element's outermost atom lies at a depth of 0.0 Å for As and 0.2 Å for Mg", "hse06_gap_eV": 1.4, "r2scan_rvv10_gap_without_spin_orbit_coupling_eV": 1.08, "spin_orbit_coupling_included": true, "bare_ionisation_energy_eV": 4.85, "bare_electron_affinity_eV": 3.45}, "film": {"formula": "RuO2", "space_group": "P4_2/mnm", "lattice_lengths_A": [4.469, 4.469, 3.11], "face": "(100)", "cells_in_the_ending": 1, "outer_planes_before_relaxing": "O, Ru at 0.9 Å, O at 1.7 Å, O at 2.2 Å", "on_the_relaxed_bare_face": "each element's outermost atom lies at a depth of 0.0 Å for O and 0.9 Å for Ru", "note": "The lattice lengths are the unstrained crystal's, and the bare levels the strained film's.", "bare_work_function_eV": 5.78}, "fit": "6 cells of RuO₂(100) on 1 of MgAs₄(100), with [01-1] along [010], in 85.6 Å² and 198 atoms; the film is strained by +3.6% and −0.9% in the plane and −1.9% along its normal", "values": {"electron_barrier_eV": 1.09, "hole_barrier_eV": 0.31, "work_of_separation_J_per_m2": 1.32, "shortest_distance_across_A": 1.82, "interface_dipole_eV": 1.23}, "standard_errors": {}, "definitions": {"electron_barrier_eV": "The substrate's conduction edge less the Fermi level.", "hole_barrier_eV": "The Fermi level less the substrate's valence edge.", "work_of_separation_J_per_m2": "The energy to part the interface into two relaxed slabs, with the film still strained.", "shortest_distance_across_A": "The shortest distance between an atom of the substrate and one of the film.", "interface_dipole_eV": "How far joining raises the film's levels against the substrate's, from where a common vacuum level puts them."}, "search": ["the learned potential PET-MAD, with D3's dispersion, relaxed 64 placings of 2 pairs of endings, and has a work of separation of 1.28 J/m² for this one", "MgAs₄ ends, before relaxing and in one cell of its face, in Mg, As at 0.9 Å, As₂ at 1.5 Å, As at 2.0 Å (the cut goes through a plane of As₃, and leaves it partly filled, with As)", "RuO₂ ends, before relaxing and in one cell of its face, in O, Ru at 0.9 Å, O at 1.7 Å, O at 2.2 Å"], "other_endings": ["in the same DFT with MgAs₄ ending in Mg, As at 1.1 Å, As at 1.5 Å, As at 2.0 Å (the cut goes through a plane of As₂, and leaves it partly filled, with As), which ranks 0.07 J/m² behind: electron barrier 1.03 eV, hole barrier 0.37 eV, dipole +1.03 eV and work of separation 1.21 J/m², with a bare ionisation energy of 5.12 eV for MgAs₄ and O–As nearest across (its joined cell's furthest atom, of Mg, moved 1.35 Å; less sure, for states deep in a bare slab's gap and a rearranged joined cell)"], "bonding": "shortest distance across 1.82 Å (O–As, the film's atom first); contacts within 1.17 times their covalent radii and 0.7 Å of both atoms' shortest: O–As 1.2 per nm² at 1.82 Å, O–Mg 5.8 per nm² at 1.96–2.27 Å, Ru–As 3.5 per nm² at 2.44–2.50 Å, Ru–Mg 2.3 per nm² at 2.47–2.53 Å", "structure": {"cell_A": [[5.401, 0.0, 0.0], [0.0, 15.846, 0.0], [0.0, 0.0, 51.2]], "symbols": "Mg As As As As Mg As As As As As As As As Mg Mg As As As As As As As As Mg Mg As As As As As As As As Mg Mg As As As As As As As As Mg Mg As As As As As As As As Mg Mg As As As As As As As As Mg Mg As As As As As As As As Mg Mg As As As As As As As As Mg As As As As Mg O Ru O O Ru O O Ru O O Ru O O Ru O O Ru O O Ru O O Ru O O Ru O O Ru O O Ru O O Ru O O Ru O O Ru O O Ru O O Ru O O Ru O O Ru O O Ru O O Ru O O Ru O O Ru O O Ru O O Ru O O Ru O O Ru O O Ru O O Ru O O Ru O O Ru O O Ru O O Ru O O Ru O O Ru O O Ru O O Ru O", "substrate_atoms": 90, "positions_from_the_learned_potential_A": [[1.71, 11.59, 6.77], [3.16, 13.8, 6.57], [0.35, 0.22, 7.81], [2.86, 9.39, 7.29], [4.82, 12.49, 7.77], [1.17, 8.07, 8.83], [2.42, 14.98, 8.57], [5.26, 2.16, 8.94], [3.48, 10.89, 9.11], [4.89, 5.96, 9.25], [0.49, 13.81, 9.55], [1.85, 3.29, 9.79], [0.07, 10.02, 10.19], [3.17, 7.16, 10.46], [4.32, 0.04, 10.54], [1.68, 11.9, 11.18], [0.38, 4.74, 11.16], [2.81, 1.98, 11.6], [4.46, 8.67, 11.9], [3.26, 13.89, 12.05], [2.16, 5.94, 12.29], [0.95, 0.75, 12.53], [2.58, 9.9, 12.71], [5.04, 12.63, 13.11], [3.77, 3.96, 13.23], [1.07, 7.92, 13.8], [2.34, 15.1, 13.92], [5.28, 1.98, 14.33], [3.65, 11.14, 14.51], [4.86, 5.94, 14.75], [0.54, 13.87, 14.99], [1.75, 3.22, 15.23], [0.12, 9.9, 15.41], [3.06, 7.18, 15.81], [4.33, 0.0, 15.94], [1.63, 11.88, 16.5], [0.36, 4.71, 16.62], [2.82, 1.98, 17.03], [4.45, 8.67, 17.21], [3.24, 13.86, 17.45], [2.16, 5.94, 17.69], [0.95, 0.75, 17.93], [2.58, 9.9, 18.11], [5.04, 12.63, 18.52], [3.77, 3.96, 18.64], [1.07, 7.92, 19.2], [2.34, 15.1, 19.32], [5.28, 1.98, 19.73], [3.65, 11.14, 19.91], [4.86, 5.94, 20.15], [0.54, 13.87, 20.39], [1.75, 3.22, 20.63], [0.12, 9.9, 20.81], [3.06, 7.18, 21.22], [4.33, 0.0, 21.34], [1.63, 11.88, 21.9], [0.36, 4.71, 22.02], [2.82, 1.98, 22.43], [4.45, 8.67, 22.61], [3.24, 13.86, 22.85], [2.16, 5.94, 23.09], [0.95, 0.75, 23.33], [2.58, 9.9, 23.51], [5.04, 12.63, 23.92], [3.77, 3.96, 24.04], [1.07, 7.92, 24.6], [2.34, 15.1, 24.72], [5.28, 1.98, 25.13], [3.65, 11.14, 25.31], [4.77, 5.93, 25.61], [0.57, 13.87, 25.78], [1.71, 3.25, 26.1], [0.01, 9.81, 26.21], [2.95, 7.18, 26.65], [4.4, 0.07, 26.71], [1.61, 11.75, 27.14], [0.28, 4.72, 27.51], [2.81, 2.08, 27.95], [4.33, 8.65, 28.09], [3.44, 13.69, 27.78], [1.87, 6.18, 28.58], [0.99, 0.64, 28.68], [2.28, 9.76, 28.84], [4.96, 12.26, 29.1], [3.48, 4.36, 29.58], [2.59, 14.93, 29.68], [5.06, 1.67, 30.58], [3.14, 11.26, 30.48], [1.38, 13.04, 30.7], [4.21, 15.29, 32.18], [2.95, 10.48, 44.63], [1.59, 11.49, 43.73], [1.71, 9.61, 42.89], [2.64, 12.28, 42.39], [4.22, 11.44, 41.52], [0.41, 10.6, 40.65], [3.11, 10.6, 40.18], [1.53, 11.44, 39.32], [1.77, 9.67, 38.43], [2.67, 12.3, 38.01], [4.23, 11.44, 37.13], [0.4, 10.6, 36.28], [3.12, 10.59, 35.79], [1.51, 11.43, 34.94], [1.73, 9.62, 34.07], [2.58, 12.17, 33.55], [4.25, 11.45, 32.69], [0.37, 10.53, 31.78], [1.15, 13.12, 44.63], [5.19, 14.13, 43.73], [5.31, 12.25, 42.89], [0.84, 14.92, 42.39], [2.42, 14.08, 41.52], [4.01, 13.24, 40.65], [1.31, 13.24, 40.18], [5.13, 14.08, 39.32], [5.37, 12.31, 38.43], [0.87, 14.94, 38.01], [2.43, 14.1, 37.12], [4.0, 13.25, 36.28], [1.3, 13.26, 35.78], [5.08, 14.07, 34.94], [5.3, 12.24, 34.11], [0.63, 14.96, 33.46], [2.21, 13.95, 32.78], [3.98, 13.36, 31.96], [2.95, 2.56, 44.63], [1.59, 3.57, 43.73], [1.71, 1.69, 42.89], [2.64, 4.35, 42.39], [4.22, 3.52, 41.52], [0.41, 2.68, 40.65], [3.11, 2.68, 40.18], [1.53, 3.52, 39.32], [1.77, 1.74, 38.43], [2.67, 4.38, 38.01], [4.24, 3.54, 37.13], [0.42, 2.7, 36.27], [3.13, 2.72, 35.8], [1.54, 3.54, 34.93], [1.78, 1.77, 34.13], [2.62, 4.4, 33.55], [4.21, 3.64, 32.74], [0.58, 2.81, 31.66], [4.75, 15.76, 44.63], [3.39, 0.93, 43.73], [3.51, 14.89, 42.89], [4.44, 1.71, 42.39], [0.62, 0.88, 41.52], [2.21, 0.04, 40.65], [4.91, 0.04, 40.18], [3.33, 0.88, 39.32], [3.57, 14.95, 38.43], [4.47, 1.74, 38.01], [0.64, 0.89, 37.12], [2.22, 0.06, 36.27], [4.92, 0.05, 35.78], [3.34, 0.93, 34.94], [3.47, 14.92, 34.07], [4.46, 1.8, 33.53], [0.73, 0.98, 32.69], [2.27, 15.8, 31.91], [1.15, 5.2, 44.63], [5.19, 6.21, 43.73], [5.31, 4.33, 42.89], [0.84, 7.0, 42.39], [2.42, 6.16, 41.52], [4.01, 5.32, 40.65], [1.31, 5.32, 40.18], [5.13, 6.16, 39.32], [5.37, 4.38, 38.43], [0.87, 7.02, 38.01], [2.43, 6.18, 37.12], [4.01, 5.34, 36.24], [1.31, 5.35, 35.78], [5.13, 6.16, 34.9], [5.37, 4.38, 34.01], [0.84, 7.0, 33.54], [2.41, 6.22, 32.67], [3.64, 4.99, 31.43], [4.75, 7.84, 44.63], [3.39, 8.85, 43.73], [3.51, 6.97, 42.89], [4.44, 9.64, 42.39], [0.62, 8.8, 41.52], [2.21, 7.96, 40.65], [4.91, 7.96, 40.18], [3.33, 8.8, 39.32], [3.57, 7.02, 38.43], [4.47, 9.66, 38.01], [0.63, 8.81, 37.12], [2.22, 7.97, 36.25], [4.92, 7.97, 35.76], [3.33, 8.79, 34.89], [3.55, 7.0, 33.96], [4.42, 9.61, 33.49], [0.71, 8.88, 32.7], [2.01, 7.87, 31.74]], "relaxed_positions_A": [[1.71, 11.59, 6.77], [3.16, 13.8, 6.57], [0.35, 0.22, 7.81], [2.86, 9.39, 7.29], [4.82, 12.49, 7.77], [1.17, 8.07, 8.83], [2.42, 14.98, 8.57], [5.26, 2.16, 8.94], [3.48, 10.89, 9.11], [4.89, 5.96, 9.25], [0.49, 13.81, 9.55], [1.85, 3.29, 9.79], [0.07, 10.02, 10.19], [3.17, 7.16, 10.46], [4.32, 0.04, 10.54], [1.68, 11.9, 11.18], [0.38, 4.74, 11.16], [2.81, 1.98, 11.6], [4.46, 8.67, 11.9], [3.26, 13.89, 12.05], [2.16, 5.94, 12.29], [0.95, 0.75, 12.53], [2.58, 9.9, 12.71], [5.04, 12.63, 13.11], [3.77, 3.96, 13.23], [1.07, 7.92, 13.8], [2.34, 15.1, 13.92], [5.28, 1.98, 14.33], [3.65, 11.14, 14.51], [4.86, 5.94, 14.75], [0.54, 13.87, 14.99], [1.75, 3.22, 15.23], [0.12, 9.9, 15.41], [3.06, 7.18, 15.81], [4.33, 0.0, 15.94], [1.63, 11.88, 16.5], [0.36, 4.71, 16.62], [2.82, 1.98, 17.03], [4.45, 8.67, 17.21], [3.24, 13.86, 17.45], [2.16, 5.94, 17.69], [0.95, 0.75, 17.93], [2.58, 9.9, 18.11], [5.04, 12.63, 18.52], [3.77, 3.96, 18.64], [1.07, 7.92, 19.2], [2.34, 15.1, 19.32], [5.28, 1.98, 19.73], [3.65, 11.14, 19.91], [4.86, 5.94, 20.15], [0.54, 13.87, 20.39], [1.75, 3.22, 20.63], [0.12, 9.9, 20.81], [3.06, 7.18, 21.22], [4.33, 0.0, 21.34], [1.63, 11.88, 21.9], [0.36, 4.71, 22.02], [2.82, 1.98, 22.43], [4.45, 8.67, 22.61], [3.24, 13.86, 22.85], [2.16, 5.94, 23.09], [0.95, 0.75, 23.33], [2.58, 9.9, 23.51], [5.04, 12.63, 23.92], [3.77, 3.96, 24.04], [1.07, 7.92, 24.6], [2.34, 15.1, 24.72], [5.28, 1.98, 25.13], [3.65, 11.14, 25.31], [4.76, 5.93, 25.64], [0.55, 13.89, 25.78], [1.69, 3.25, 26.13], [0.01, 9.81, 26.24], [2.93, 7.19, 26.69], [4.35, 0.08, 26.69], [1.64, 11.76, 27.12], [0.27, 4.73, 27.54], [2.79, 2.07, 27.97], [4.3, 8.66, 28.14], [3.45, 13.7, 27.8], [1.86, 6.17, 28.62], [0.95, 0.66, 28.69], [2.24, 9.76, 28.87], [4.92, 12.26, 29.07], [3.51, 4.34, 29.6], [2.57, 14.92, 29.67], [5.07, 1.7, 30.62], [3.12, 11.3, 30.48], [1.35, 13.07, 30.73], [4.23, 15.26, 32.17], [2.94, 10.48, 44.64], [1.58, 11.49, 43.74], [1.7, 9.61, 42.89], [2.63, 12.28, 42.39], [4.21, 11.44, 41.53], [0.4, 10.6, 40.66], [3.1, 10.6, 40.19], [1.52, 11.44, 39.32], [1.76, 9.66, 38.43], [2.66, 12.3, 38.02], [4.22, 11.44, 37.14], [0.39, 10.59, 36.29], [3.11, 10.59, 35.8], [1.49, 11.41, 34.96], [1.71, 9.6, 34.1], [2.55, 12.14, 33.57], [4.23, 11.42, 32.72], [0.32, 10.45, 31.8], [1.14, 13.12, 44.64], [5.18, 14.13, 43.74], [5.3, 12.25, 42.89], [0.83, 14.92, 42.39], [2.41, 14.08, 41.53], [4.0, 13.24, 40.66], [1.3, 13.24, 40.19], [5.12, 14.08, 39.32], [5.36, 12.31, 38.43], [0.86, 14.94, 38.02], [2.43, 14.1, 37.14], [4.0, 13.25, 36.28], [1.31, 13.24, 35.8], [5.11, 14.06, 34.95], [5.3, 12.25, 34.12], [0.64, 14.95, 33.49], [2.23, 13.95, 32.83], [4.0, 13.32, 32.01], [2.94, 2.56, 44.64], [1.58, 3.57, 43.74], [1.7, 1.69, 42.89], [2.63, 4.35, 42.39], [4.21, 3.52, 41.53], [0.4, 2.68, 40.66], [3.1, 2.68, 40.19], [1.52, 3.52, 39.32], [1.76, 1.74, 38.43], [2.66, 4.38, 38.02], [4.24, 3.54, 37.14], [0.42, 2.71, 36.26], [3.13, 2.71, 35.82], [1.56, 3.55, 34.93], [1.77, 1.77, 34.14], [2.64, 4.4, 33.59], [4.26, 3.62, 32.75], [0.63, 2.82, 31.69], [4.74, 15.76, 44.64], [3.38, 0.93, 43.74], [3.5, 14.89, 42.89], [4.43, 1.71, 42.39], [0.61, 0.87, 41.53], [2.2, 0.04, 40.66], [4.9, 0.04, 40.19], [3.32, 0.88, 39.32], [3.56, 14.95, 38.43], [4.46, 1.74, 38.02], [0.63, 0.9, 37.13], [2.22, 0.06, 36.27], [4.92, 0.05, 35.79], [3.33, 0.92, 34.95], [3.49, 14.93, 34.1], [4.44, 1.79, 33.54], [0.74, 0.97, 32.72], [2.27, 15.8, 32.0], [1.14, 5.2, 44.64], [5.18, 6.21, 43.74], [5.3, 4.33, 42.89], [0.83, 6.99, 42.39], [2.41, 6.16, 41.53], [4.0, 5.32, 40.66], [1.3, 5.32, 40.19], [5.12, 6.16, 39.32], [5.36, 4.38, 38.43], [0.86, 7.02, 38.02], [2.43, 6.18, 37.14], [4.01, 5.34, 36.26], [1.31, 5.35, 35.8], [5.12, 6.16, 34.92], [5.37, 4.38, 34.04], [0.83, 6.98, 33.57], [2.43, 6.19, 32.7], [3.67, 4.99, 31.46], [4.74, 7.84, 44.64], [3.38, 8.85, 43.74], [3.5, 6.97, 42.89], [4.43, 9.64, 42.39], [0.61, 8.8, 41.53], [2.2, 7.96, 40.66], [4.9, 7.96, 40.19], [3.32, 8.8, 39.32], [3.56, 7.02, 38.43], [4.46, 9.66, 38.02], [0.62, 8.81, 37.14], [2.21, 7.97, 36.26], [4.91, 7.97, 35.77], [3.32, 8.79, 34.91], [3.55, 6.99, 34.0], [4.38, 9.58, 33.51], [0.7, 8.83, 32.71], [1.98, 7.83, 31.75]], "largest_force_eV_per_A": 0.04}, "notes_on_the_results": {"warnings": ["MgAs₄'s bare levels, and so the dipole, are those of its partly filled plane, and may be far from a real surface's. So may the line-up, where the crystals hardly bond.", "The joined cell has rearranged, moving an atom of As in MgAs₄ by 1.2 Å, and another search could end elsewhere."]}, "run_times": ["structure search with the learned potential PET-MAD and D3 (198 atoms): 835 s on 16 vCPUs (AMD EPYC).", "r²SCAN+rVV10 potentials and edges of a bulk crystal in our DFT code (20 atoms): 9 s on 16 vCPUs (AMD EPYC).", "HSE06 band edges of a bulk crystal in our DFT code (20 atoms): 27 s on 16 vCPUs (AMD EPYC).", "r²SCAN+rVV10 relaxation of a slab in our DFT code, 5 runs (90 to 198 atoms): 142 to 3,023 s each on 16 vCPUs (Intel Xeon).", "r²SCAN+rVV10 single point of a slab in our DFT code, 5 runs (90 to 198 atoms): 129 to 1,086 s each on 16 vCPUs (Intel Xeon)."]}